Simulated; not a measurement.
{"series": "Diffusion of V along the Σ3 (111)[1-10] symmetric tilt boundary of metals", "what_changes": "the host", "about": "These values are gathered from the members' own records, and the series may have further members that aren't given here. A pair of members is compared in the methods that have both. The methods disagree on it if two put it in opposite orders, each by more than any stated margin, and it's otherwise too close to tell if one is within that margin. Signs are counted likewise. A percentage is null where the mean size is within the margin. Agreement between methods doesn't show that they're right.", "quantities": [{"quantity": "activation energy in the easiest direction, in eV", "methods_and_checks": ["r²SCAN forms and saddles in the DFT code, from a learned potential's search, with the other methods as single points on those structures, scaled to their own lattices. They're at 0 K, with one defect in a small periodic cell. Each activation energy counts from the lowest state in its own cell, so a boundary that binds the mover can have a higher one than the crystal and still carry more. H, B, C, N and O were made to travel only as interstitials. This sort missed its lab check, of activation energies in metals. Differences between guests in one metal were off by 0.41 eV, or 148% of their measured size. Differences between metals' self-diffusion were off by 0.50 eV, or 54% of their measured size. Most guests' measurements are of the triple product, which includes segregation, and were compared with the route's top over the guest in the perfect crystal. The median of three of our higher-energy boundaries stood for a polycrystal. Each was taken in its easiest direction, though a real polycrystal needs the harder ones too."], "members": [{"member": "Cu (fcc)", "r²SCAN": 1.89, "PBEsol": 2.01, "RPBE": 1.63}, {"member": "Mo (bcc)", "r²SCAN": 2.13, "PBEsol": 2.04, "RPBE": 1.89}], "agreement": {"margin": 0.05, "all methods": {"on_each_member's_sign": {"agree": 2, "disagree": 0}, "on_each_pair's_order": {"agree": 0, "disagree": 0, "too_close_to_tell": 1}}, "PBEsol against r²SCAN": {"on_each_member's_sign": {"agree": 2, "disagree": 0}, "on_each_pair's_order": {"agree": 0, "disagree": 0, "too_close_to_tell": 1}, "mean_difference": 0.015, "mean_absolute_difference_as_percent_of_the_mean_size": 5.2, "mean_absolute_difference_in_changes_between_members_as_percent_of_their_mean_size": 87.5}, "RPBE against r²SCAN": {"on_each_member's_sign": {"agree": 2, "disagree": 0}, "on_each_pair's_order": {"agree": 1, "disagree": 0}, "mean_difference": -0.25, "mean_absolute_difference_as_percent_of_the_mean_size": 12.4, "mean_absolute_difference_in_changes_between_members_as_percent_of_their_mean_size": 8.3}}}, {"quantity": "segregation energy of the lowest state, in eV (negative where it's bound)", "methods_and_checks": ["r²SCAN forms and saddles in the DFT code, from a learned potential's search, with the other methods as single points on those structures, scaled to their own lattices. They're at 0 K, with one defect in a small periodic cell. Each activation energy counts from the lowest state in its own cell, so a boundary that binds the mover can have a higher one than the crystal and still carry more. H, B, C, N and O were made to travel only as interstitials. This sort missed its lab check, of activation energies in metals. Differences between guests in one metal were off by 0.41 eV, or 148% of their measured size. Differences between metals' self-diffusion were off by 0.50 eV, or 54% of their measured size. Most guests' measurements are of the triple product, which includes segregation, and were compared with the route's top over the guest in the perfect crystal. The median of three of our higher-energy boundaries stood for a polycrystal. Each was taken in its easiest direction, though a real polycrystal needs the harder ones too."], "members": [{"member": "Cu (fcc)", "r²SCAN": 0.02, "PBEsol": 0.0, "RPBE": 0.01}, {"member": "Mo (bcc)", "r²SCAN": -0.01, "PBEsol": 0.01, "RPBE": 0.04}], "agreement": {"margin": 0.05, "all methods": {"on_each_member's_sign": {"agree": 0, "disagree": 0, "too_close_to_tell": 2}, "on_each_pair's_order": {"agree": 0, "disagree": 0, "too_close_to_tell": 1}}, "PBEsol against r²SCAN": {"on_each_member's_sign": {"agree": 0, "disagree": 0, "too_close_to_tell": 2}, "on_each_pair's_order": {"agree": 0, "disagree": 0, "too_close_to_tell": 1}, "mean_difference": 0.0, "mean_absolute_difference_as_percent_of_the_mean_size": null, "mean_absolute_difference_in_changes_between_members_as_percent_of_their_mean_size": null}, "RPBE against r²SCAN": {"on_each_member's_sign": {"agree": 0, "disagree": 0, "too_close_to_tell": 2}, "on_each_pair's_order": {"agree": 0, "disagree": 0, "too_close_to_tell": 1}, "mean_difference": 0.02, "mean_absolute_difference_as_percent_of_the_mean_size": null, "mean_absolute_difference_in_changes_between_members_as_percent_of_their_mean_size": null}}}, {"quantity": "activation energy in the easiest direction less the perfect crystal's, in eV", "methods_and_checks": ["r²SCAN forms and saddles in the DFT code, from a learned potential's search, with the other methods as single points on those structures, scaled to their own lattices. They're at 0 K, with one defect in a small periodic cell. Each activation energy counts from the lowest state in its own cell, so a boundary that binds the mover can have a higher one than the crystal and still carry more. H, B, C, N and O were made to travel only as interstitials. This sort missed its lab check, of activation energies in metals. Differences between guests in one metal were off by 0.41 eV, or 148% of their measured size. Differences between metals' self-diffusion were off by 0.50 eV, or 54% of their measured size. Most guests' measurements are of the triple product, which includes segregation, and were compared with the route's top over the guest in the perfect crystal. The median of three of our higher-energy boundaries stood for a polycrystal. Each was taken in its easiest direction, though a real polycrystal needs the harder ones too."], "members": [{"member": "Cu (fcc)", "r²SCAN": -0.02, "PBEsol": -0.02, "RPBE": -0.03}, {"member": "Mo (bcc)", "r²SCAN": -2.45, "PBEsol": -2.35, "RPBE": -2.2}], "agreement": {"margin": 0.05, "all methods": {"on_each_member's_sign": {"agree": 1, "disagree": 0, "too_close_to_tell": 1}, "on_each_pair's_order": {"agree": 1, "disagree": 0}}, "PBEsol against r²SCAN": {"on_each_member's_sign": {"agree": 1, "disagree": 0, "too_close_to_tell": 1}, "on_each_pair's_order": {"agree": 1, "disagree": 0}, "mean_difference": 0.05, "mean_absolute_difference_as_percent_of_the_mean_size": 4.0, "mean_absolute_difference_in_changes_between_members_as_percent_of_their_mean_size": 4.1}, "RPBE against r²SCAN": {"on_each_member's_sign": {"agree": 1, "disagree": 0, "too_close_to_tell": 1}, "on_each_pair's_order": {"agree": 1, "disagree": 0}, "mean_difference": 0.12, "mean_absolute_difference_as_percent_of_the_mean_size": 10.5, "mean_absolute_difference_in_changes_between_members_as_percent_of_their_mean_size": 10.7}}}, {"quantity": "activation energy of that mover's dilute flux in the easiest direction less the perfect crystal's, in eV (with the segregation energy counted)", "methods_and_checks": ["r²SCAN forms and saddles in the DFT code, from a learned potential's search, with the other methods as single points on those structures, scaled to their own lattices. They're at 0 K, with one defect in a small periodic cell. Each activation energy counts from the lowest state in its own cell, so a boundary that binds the mover can have a higher one than the crystal and still carry more. H, B, C, N and O were made to travel only as interstitials. This sort missed its lab check, of activation energies in metals. Differences between guests in one metal were off by 0.41 eV, or 148% of their measured size. Differences between metals' self-diffusion were off by 0.50 eV, or 54% of their measured size. Most guests' measurements are of the triple product, which includes segregation, and were compared with the route's top over the guest in the perfect crystal. The median of three of our higher-energy boundaries stood for a polycrystal. Each was taken in its easiest direction, though a real polycrystal needs the harder ones too."], "members": [{"member": "Cu (fcc)", "r²SCAN": 0.0, "PBEsol": -0.02, "RPBE": -0.02}, {"member": "Mo (bcc)", "r²SCAN": -2.46, "PBEsol": -2.35, "RPBE": -2.16}], "agreement": {"margin": 0.05, "all methods": {"on_each_member's_sign": {"agree": 1, "disagree": 0, "too_close_to_tell": 1}, "on_each_pair's_order": {"agree": 1, "disagree": 0}}, "PBEsol against r²SCAN": {"on_each_member's_sign": {"agree": 1, "disagree": 0, "too_close_to_tell": 1}, "on_each_pair's_order": {"agree": 1, "disagree": 0}, "mean_difference": 0.045, "mean_absolute_difference_as_percent_of_the_mean_size": 5.3, "mean_absolute_difference_in_changes_between_members_as_percent_of_their_mean_size": 5.3}, "RPBE against r²SCAN": {"on_each_member's_sign": {"agree": 1, "disagree": 0, "too_close_to_tell": 1}, "on_each_pair's_order": {"agree": 1, "disagree": 0}, "mean_difference": 0.14, "mean_absolute_difference_as_percent_of_the_mean_size": 13.0, "mean_absolute_difference_in_changes_between_members_as_percent_of_their_mean_size": 13.0}}}]}